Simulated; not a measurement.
{"reaction": "CH3CH2SH + Si(NH2)(OSiH3)3 → NH3 + Si(OSiH3)3(SCH2CH3)", "site": "Si(NH2)(OSiH3)3 stands for an amino group on oxide. The surface is silicon oxynitride.", "what": "Exchange. It breaks H–S and Si–N, and makes H–N and Si–S.", "about": "In area-selective deposition, unwanted growth often starts at a few sites or flaws of the surface that should stay bare. This is one first reaction at such a site, of a precursor, a fragment of one, an inhibitor, a co-reactant or a by-product. The second reactant is a small molecule that stands for one site of a surface, and its other groups only cap the bonds that would go on into the solid. It's free in the gas, so it lacks the solid's stiffness, crowding and neighbouring sites, and a cap that bends round and binds can set a value or a trend. Each molecule is taken as a monomer, though some dimerise, as many of Al's do. The entropies and rates are those of two free molecules, so they don't give a chance of sticking to a surface. The reaction was listed by rule, so the same pair may react faster in another way, and its molecules may never have been made. A complex may be held by a cap, and needn't be the lowest. Formulas show which atoms were joined at the start, and no multiple bonds.", "method": {"program": "PySCF 2.15.1, in Gaussian basis sets with density fitting. Elements beyond Kr have scalar-relativistic core potentials, and lighter ones no relativity.", "search": "The learned potential OrbMol-v2 searched each molecule's shapes, conformers and spins. It sought the path from random guesses with the bonds half made, and by drawing the free molecules together, and followed each saddle down on both sides. Isomers of one complex are taken to interconvert freely.", "structures": "The lowest few forms of each molecule and the lowest path's saddles were relaxed in ωB97X-D3(BJ), in def2-TZVP with def2-SVP on C and H. So were that path's intermediates, and the reactants' complex and the deepest one where the potential binds them by over 34 kJ/mol, in one whole spin. That functional also gave the harmonic vibrations (by finite differences), the dipoles, the Mayer bond orders and the Hirshfeld charges, whose free atoms are spherical, spin-restricted Hartree–Fock ones.", "energies": "Single points on those structures in def2-TZVPD, with no counterpoise correction. ωB97M-V is the main method, and each molecule has the spin that is lowest in it. Open shells are unrestricted, and so is a singlet saddle, pair's complex or molecule with a partly filled d shell, where ωB97X-D3(BJ) finds that lower. Those states were tested for stability only in that functional, from which the others start. The d⁰ molecules of Cr, Ru and Os were tested too, unless a doubt says otherwise, but are taken as open shells only where all four functionals prefer that by 8 kJ/mol or more, since exact exchange favours it. Other singlet molecules are restricted and untested. r²SCAN has no exact exchange, and usually puts barriers too low. Spin–orbit coupling is left out, but for the levels of free O, OH and halogen atoms, which are from separate first-order PBE0 runs in our DFT code.", "thermal_terms": "Ideal gases at 1 bar, of rigid rotors with unscaled harmonic vibrations, each in one conformer. The entropy of modes under about 100 cm⁻¹ is damped by Grimme's formula. All the methods share these terms.", "rates": "Transition-state theory from the free reactants over each saddle, with Eckart's tunnelling. That is in series with their meeting, as hard spheres 5 Å across, and with the products' parting, by detailed balance with such a meeting (or for a single product, with its falling apart at kT/h). They're forward rates, in the limit of high pressure, with any complex in a steady state. An error of 10 kJ/mol changes one eightfold at 300 °C. The shared entropies' error can be tenfold too, and isn't in the spread."}, "known_errors": ["Against measurements on small molecules, ωB97M-V missed three of our five marks. Its reaction enthalpies are off by 7 kJ/mol on average (8%) in 27 cases with no transition metal, which passed, and by 20 (24%) in 14 with one, which missed. Its 16 rates of abstraction are off threefold on average, which passed. Its 12 other rates are off twentyfold, and their changes between like cases by 106%, which missed. The worst are its only two of transition metals: Ti(NMe2)4 with NH3 is ten million times too slow, for no known reason, and Fe(CO)4 with H2, which changes spin, 20,000 times too fast. Its 20 activation energies are off by 7 kJ/mol (42%), which missed. In that order CCSD(T), which lacks that Ti case, is off by 6%, 16%, elevenfold, eightfold and 21%. Four more cases have no calculated rate. Nearly all the rates are of silanes and germanes, and none is of Mo, W, Ru, Rh or Ir, nor of an exchange between centres, a silylation, an addition to an oxo or a transfer of O.", "In 47 random cases with a rate, most of them small, a separate search from other random starts gave one over ten times higher in 1 (2%), by 300,000 times, and over ten times lower in 2.", "DFT refines only the potential's lowest saddle for a stage, unless that fails. ", "No site's model was checked against a measurement on a surface. So a small difference between two sites may be chance."], "molecules": {"CH3CH2SH": {"spin": "singlet", "reacting_bonds": ["H–S 1.34 Å, order 0.97"], "dipole_D": 1.69, "symmetry_number": 1}, "Si(NH2)(OSiH3)3": {"spin": "singlet", "reacting_bonds": ["Si–N 1.70 Å, order 1.31"], "charges_e": ["Si +0.58"], "dipole_D": 1.16, "symmetry_number": 1}, "NH3": {"spin": "singlet", "reacting_bonds": ["H–N 1.01 Å, order 1.00"], "dipole_D": 1.7, "symmetry_number": 3}, "Si(OSiH3)3(SCH2CH3)": {"spin": "singlet", "reacting_bonds": ["Si–S 2.11 Å, order 1.16"], "charges_e": ["Si +0.52"], "dipole_D": 1.53, "symmetry_number": 1}}, "reaction_enthalpy_at_298_K_kJ_mol": {"ωB97M-V": 10.6, "PW6B95-D3(BJ)": 5.3, "PBE0-D3(BJ)": 3.1, "r²SCAN-D4": 7.3, "range": "7.5 kJ/mol, of values near zero", "signs": "agree"}, "of_which_zero_point_kJ_mol": 4.8, "reaction_entropy_at_298_K_J_mol_K": -45.0, "ωB97M-V_reaction_free_energy_at_1_bar_kJ_mol": {"100 °C": 28.1, "200 °C": 33.7, "300 °C": 39.4, "400 °C": 45.4}, "paths": [{"whole_spin": "singlet", "tries": 224, "path": "The lowest found. A lower one may exist.", "stages": [{"saddle_between": "the reactants' complex and the products' complex, by descents on the potential, whose saddle is like this one", "imaginary_mode_cm-1": "158i", "enthalpy_over_the_free_reactants_at_298_K_kJ_mol": {"ωB97M-V": 97.3, "PW6B95-D3(BJ)": 90.7, "PBE0-D3(BJ)": 85.5, "r²SCAN-D4": 91.0, "range": "11.8 kJ/mol, 13% of their mean size", "signs": "agree"}, "of_which_zero_point_kJ_mol": 15.7, "entropy_at_298_K_J_mol_K": -225.9, "parting": ["H–S 2.04 Å, order 0.25", "Si–N 1.85 Å, order 0.86"], "forming": ["H–N 1.07 Å, order 0.79", "Si–S 2.94 Å, order 0.33"], "other_bonds_between_the_two": ["S–Si 3.10 Å, order 0.16"], "charge_on_the_first_reactants_atoms_e": -0.2, "structure_Å": "C 0.00 0.00 0.00; H 0.56 0.78 -0.55; H 0.65 -0.88 0.12; H -0.86 -0.31 -0.62; C -0.47 0.51 1.36; H 0.40 0.82 1.96; H -1.10 1.40 1.21; S -1.41 -0.77 2.27; H -2.21 0.84 3.24; N -1.85 1.44 4.05; H -1.19 2.12 3.67; H -2.56 1.93 4.59; Si -0.99 0.13 5.04; O -2.06 -1.01 5.38; Si -3.03 -2.17 4.71; H -2.25 -3.11 3.87; H -3.62 -2.90 5.86; H -4.12 -1.53 3.93; O 0.52 -0.24 4.64; Si 1.17 -1.53 3.80; H 1.54 -1.17 2.41; H 2.44 -1.78 4.54; H 0.34 -2.75 3.92; O -0.84 1.04 6.39; Si 0.31 1.01 7.58; H -0.26 1.69 8.76; H 0.67 -0.39 7.92; H 1.53 1.74 7.13"}]}], "rates": {"°C": [100, 200, 300, 400], "log10_rate_constant_cm3_per_molecule_and_s": {"ωB97M-V": [-31.8, -28.8, -26.7, -25.3], "PW6B95-D3(BJ)": [-30.9, -28.0, -26.1, -24.8], "PBE0-D3(BJ)": [-30.2, -27.5, -25.7, -24.4], "r²SCAN-D4": [-30.9, -28.1, -26.2, -24.8], "range": [1.6, 1.3, 1.0, 0.9]}, "ωB97M-V_log10_chance_per_collision": [-22.3, -19.3, -17.3, -15.9], "ωB97M-V_limited_at_300_°C_by": "a saddle", "ωB97M-V_tunnelling_factor_at_the_highest_saddle": [1.0, 1.0, 1.0, 1.0]}, "run_times": ["search over shapes, conformers and spins, with the learned potential OrbMol-v2, 4 runs (4 to 24 atoms): 12 to 166 s each on 4 vCPUs (AMD EPYC, Intel Xeon).", "ωB97X-D3(BJ) relaxations and vibrations, and single points in four functionals, in PySCF, 2 runs (4 to 9 atoms): 16 to 141 s each on 4 vCPUs (AMD EPYC).", "ωB97X-D3(BJ) relaxations and vibrations, and single points in four functionals, in PySCF, 2 runs (19 to 24 atoms): 1,183 to 1,953 s each on 16 vCPUs (AMD EPYC, Intel Xeon).", "search for a reaction's path, with the learned potential OrbMol-v2, 2 runs (28 atoms): 655 to 1,037 s each on 16 vCPUs (AMD EPYC, Intel Xeon).", "ωB97X-D3(BJ) saddle search and vibrations, and single points in four functionals, in PySCF (28 atoms): 4,205 s on 16 vCPUs (AMD EPYC)."]}